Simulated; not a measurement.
{"series": "Wet etching of Sn(OH)₃–OSn(OH)₃ by OH⁻", "what_changes": "the number of explicit waters", "about": "These values are gathered from the members' own records, and the series may have further members that aren't given here. A pair of members is compared in the methods that have both. The methods disagree on it if two put it in opposite orders, each by more than any stated margin, and it's otherwise too close to tell if one is within that margin. Signs are counted likewise. A percentage is null where the mean size is within the margin. Agreement between methods doesn't show that they're right.", "quantities": [{"quantity": "the free-energy barrier at 25 °C, in kJ/mol, as the largest rise from the separate reactants, their complex or an intermediate", "methods_and_checks": ["Each cluster is a free molecule, whose name gives the bond that breaks after a dash, or as atoms 1 and 2 of its SMILES, and one step's rate isn't a film's etch rate. The functionals' values are def2-TZVPD single points by PySCF 2.15.1, in SMD water unless another continuum is named, on B3LYP-D4's structures, which a learned potential proposed, and with B3LYP-D4's vibrations. Any CCSD(T) is Psi4 1.11's DLPNO, with MP2's correction to the basis limit and ωB97M-V's solvation. The separate reactants are the cluster alone, and the etchant with its waters, each at 1 mol/L but for water, which is pure. Every method's barrier is along the path whose top is the lowest found by ωB97M-V, though it may start from a minimum beside that path, and every method's highest free energy is on that same path, which needn't be the lowest by the other methods. These calculations missed their check against measurements. ωB97M-V's barriers are 13 kJ/mol (17%) off on average for molecules in water, and order 49 of 53 clearly different pairs rightly, but its differences are about as far off as the measured ones are large. Against films' etch rates it's 27 kJ/mol (30%) off for Si, Ge and their compounds, and 44 (54%) too low for metals' oxides. It orders only 24 of 35 clear pairs of films rightly, and wrongly makes nitride faster than silica in dilute HF, and Ge slower than Si in H₂O₂.", "A metal starts with at most four neighbours here, fewer than it has in many solids, and so may react far more easily than its film. Its levels include its uptake of water, which is taken to be fast, so they aren't like for like with a nonmetal's. It can take up only the case's own few waters, which it shares with any second metal, so it may still have too few.", {"for": ["no further water molecules", "1 further water molecule"], "about": "The continuum alone hydrates a small ion too weakly, so with few waters the separate reactants lie too high, by tens of kJ/mol where there are none, and the levels above them are too low. The barrier can still be much higher, with so little water to carry a proton or hydrate the group that leaves."}, "Water's own path also runs in such a bath, so a barrier above water's doesn't mean that this etchant slows the step."], "members": [{"member": "no further water molecules", "note": "Hydrolysis.", "ωB97M-V": 98.9, "PBE0-D3(BJ)": 91.2, "r²SCAN-D4": 96.1, "LC-ωPBE-D3(BJ)": 101.1, "ωB97M-V in C-PCM": 112.0}, {"member": "1 further water molecule", "note": "Hydrolysis.", "ωB97M-V": 47.0, "PBE0-D3(BJ)": 39.0, "r²SCAN-D4": 44.0, "LC-ωPBE-D3(BJ)": 45.7, "ωB97M-V in C-PCM": 48.7}, {"member": "2 further water molecules", "note": "Hydrolysis.", "ωB97M-V": 48.1, "PBE0-D3(BJ)": 42.8, "r²SCAN-D4": 45.2, "LC-ωPBE-D3(BJ)": 47.7, "ωB97M-V in C-PCM": 49.6}, {"member": "3 further water molecules", "note": "Hydrolysis.", "ωB97M-V": 45.2, "PBE0-D3(BJ)": 42.7, "r²SCAN-D4": 45.4, "LC-ωPBE-D3(BJ)": 45.9, "ωB97M-V in C-PCM": 46.9}, {"member": "4 further water molecules", "note": "Hydrolysis.", "ωB97M-V": 45.2, "PBE0-D3(BJ)": 41.5, "r²SCAN-D4": 46.8, "LC-ωPBE-D3(BJ)": 43.6, "ωB97M-V in C-PCM": 49.6}, {"member": "6 further water molecules", "note": "Hydrolysis.", "ωB97M-V": 36.7, "PBE0-D3(BJ)": 28.7, "r²SCAN-D4": 35.7, "LC-ωPBE-D3(BJ)": 32.7, "ωB97M-V in C-PCM": 37.5}], "agreement": {"margin": 4.0, "all methods": {"on_each_member's_sign": {"agree": 6, "disagree": 0}, "on_each_pair's_order": {"agree": 9, "disagree": 0, "too_close_to_tell": 6}}, "PBE0-D3(BJ) against ωB97M-V": {"on_each_member's_sign": {"agree": 6, "disagree": 0}, "on_each_pair's_order": {"agree": 9, "disagree": 0, "too_close_to_tell": 6}, "mean_difference": -5.87, "mean_absolute_difference_as_percent_of_the_mean_size": 11.0, "mean_absolute_difference_in_changes_between_members_as_percent_of_their_mean_size": 13.3}, "r²SCAN-D4 against ωB97M-V": {"on_each_member's_sign": {"agree": 6, "disagree": 0}, "on_each_pair's_order": {"agree": 9, "disagree": 0, "too_close_to_tell": 6}, "mean_difference": -1.32, "mean_absolute_difference_as_percent_of_the_mean_size": 3.6, "mean_absolute_difference_in_changes_between_members_as_percent_of_their_mean_size": 10.6}, "LC-ωPBE-D3(BJ) against ωB97M-V": {"on_each_member's_sign": {"agree": 6, "disagree": 0}, "on_each_pair's_order": {"agree": 9, "disagree": 0, "too_close_to_tell": 6}, "mean_difference": -0.733, "mean_absolute_difference_as_percent_of_the_mean_size": 3.2, "mean_absolute_difference_in_changes_between_members_as_percent_of_their_mean_size": 12.1}, "ωB97M-V in C-PCM against ωB97M-V": {"on_each_member's_sign": {"agree": 6, "disagree": 0}, "on_each_pair's_order": {"agree": 9, "disagree": 0, "too_close_to_tell": 6}, "mean_difference": 3.87, "mean_absolute_difference_as_percent_of_the_mean_size": 7.2, "mean_absolute_difference_in_changes_between_members_as_percent_of_their_mean_size": 21.8}}}, {"quantity": "the path's highest free energy above the separate reactants at 25 °C, in kJ/mol", "methods_and_checks": ["Each cluster is a free molecule, whose name gives the bond that breaks after a dash, or as atoms 1 and 2 of its SMILES, and one step's rate isn't a film's etch rate. The functionals' values are def2-TZVPD single points by PySCF 2.15.1, in SMD water unless another continuum is named, on B3LYP-D4's structures, which a learned potential proposed, and with B3LYP-D4's vibrations. Any CCSD(T) is Psi4 1.11's DLPNO, with MP2's correction to the basis limit and ωB97M-V's solvation. The separate reactants are the cluster alone, and the etchant with its waters, each at 1 mol/L but for water, which is pure. Every method's barrier is along the path whose top is the lowest found by ωB97M-V, though it may start from a minimum beside that path, and every method's highest free energy is on that same path, which needn't be the lowest by the other methods. These calculations missed their check against measurements. ωB97M-V's barriers are 13 kJ/mol (17%) off on average for molecules in water, and order 49 of 53 clearly different pairs rightly, but its differences are about as far off as the measured ones are large. Against films' etch rates it's 27 kJ/mol (30%) off for Si, Ge and their compounds, and 44 (54%) too low for metals' oxides. It orders only 24 of 35 clear pairs of films rightly, and wrongly makes nitride faster than silica in dilute HF, and Ge slower than Si in H₂O₂.", "A metal starts with at most four neighbours here, fewer than it has in many solids, and so may react far more easily than its film. Its levels include its uptake of water, which is taken to be fast, so they aren't like for like with a nonmetal's. It can take up only the case's own few waters, which it shares with any second metal, so it may still have too few.", {"for": ["no further water molecules", "1 further water molecule"], "about": "The continuum alone hydrates a small ion too weakly, so with few waters the separate reactants lie too high, by tens of kJ/mol where there are none, and the levels above them are too low. The barrier can still be much higher, with so little water to carry a proton or hydrate the group that leaves."}, "Water's own path also runs in such a bath, so a barrier above water's doesn't mean that this etchant slows the step."], "members": [{"member": "no further water molecules", "ωB97M-V": -23.8, "PBE0-D3(BJ)": -27.7, "r²SCAN-D4": -36.5, "LC-ωPBE-D3(BJ)": -17.5, "ωB97M-V in C-PCM": -52.6}, {"member": "1 further water molecule", "ωB97M-V": -91.3, "PBE0-D3(BJ)": -84.7, "r²SCAN-D4": -98.3, "LC-ωPBE-D3(BJ)": -85.0, "ωB97M-V in C-PCM": -123.8}, {"member": "2 further water molecules", "ωB97M-V": -92.7, "PBE0-D3(BJ)": -76.6, "r²SCAN-D4": -99.0, "LC-ωPBE-D3(BJ)": -83.4, "ωB97M-V in C-PCM": -115.4}, {"member": "3 further water molecules", "ωB97M-V": -109.0, "PBE0-D3(BJ)": -85.8, "r²SCAN-D4": -115.5, "LC-ωPBE-D3(BJ)": -98.2, "ωB97M-V in C-PCM": -123.3}, {"member": "4 further water molecules", "ωB97M-V": -109.1, "PBE0-D3(BJ)": -88.6, "r²SCAN-D4": -116.1, "LC-ωPBE-D3(BJ)": -99.6, "ωB97M-V in C-PCM": -127.5}, {"member": "6 further water molecules", "ωB97M-V": -122.8, "PBE0-D3(BJ)": -104.0, "r²SCAN-D4": -132.9, "LC-ωPBE-D3(BJ)": -114.4, "ωB97M-V in C-PCM": -142.2}], "agreement": {"margin": 4.0, "all methods": {"on_each_member's_sign": {"agree": 6, "disagree": 0}, "on_each_pair's_order": {"agree": 11, "disagree": 0, "too_close_to_tell": 4}}, "PBE0-D3(BJ) against ωB97M-V": {"on_each_member's_sign": {"agree": 6, "disagree": 0}, "on_each_pair's_order": {"agree": 11, "disagree": 0, "too_close_to_tell": 4}, "mean_difference": 13.6, "mean_absolute_difference_as_percent_of_the_mean_size": 16.2, "mean_absolute_difference_in_changes_between_members_as_percent_of_their_mean_size": 31.9}, "r²SCAN-D4 against ωB97M-V": {"on_each_member's_sign": {"agree": 6, "disagree": 0}, "on_each_pair's_order": {"agree": 13, "disagree": 0, "too_close_to_tell": 2}, "mean_difference": -8.27, "mean_absolute_difference_as_percent_of_the_mean_size": 9.0, "mean_absolute_difference_in_changes_between_members_as_percent_of_their_mean_size": 7.6}, "LC-ωPBE-D3(BJ) against ωB97M-V": {"on_each_member's_sign": {"agree": 6, "disagree": 0}, "on_each_pair's_order": {"agree": 13, "disagree": 0, "too_close_to_tell": 2}, "mean_difference": 8.43, "mean_absolute_difference_as_percent_of_the_mean_size": 9.2, "mean_absolute_difference_in_changes_between_members_as_percent_of_their_mean_size": 5.8}, "ωB97M-V in C-PCM against ωB97M-V": {"on_each_member's_sign": {"agree": 6, "disagree": 0}, "on_each_pair's_order": {"agree": 11, "disagree": 0, "too_close_to_tell": 4}, "mean_difference": -22.7, "mean_absolute_difference_as_percent_of_the_mean_size": 24.8, "mean_absolute_difference_in_changes_between_members_as_percent_of_their_mean_size": 22.2}}}]}